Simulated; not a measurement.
{"material": "Fm-3m Co₂FeAl(110) on P-4m2 Ga₂AsP(100) [zincblende (110)]", "family": "metals on semiconductors and insulators", "design": {"substrate": "Ga2AsP", "film": "Co2FeAl", "fit": 1}, "method": "One abrupt interface between two stoichiometric slabs in vacuum, at 0 K, with the film strained to the substrate. Indices are on the axes of each space group's standard setting. Each crystal was relaxed beforehand in r²SCAN+rVV10 in VASP. The learned potential PET-MAD ranked its faces and endings, and with D3 chose the arrangement, and but for magnetic metals and some other magnets set the film's thinning and inner displacements and each slab's far face, which DFT holds as they are. r²SCAN+rVV10 in our DFT code (PAW, 480 eV, dipole correction) relaxed up to 6 Å on each side of the interface, and the same atoms of each slab alone, for up to three pairs of endings. The values are those of the pair with the highest work of separation less the cost of its two cuts, which is the potential's less what the bare slabs gain in DFT. Band edges are those of the unstrained bulk crystals in HSE06, plus any spin–orbit shift from r²SCAN in VASP, lined up by the atoms' potentials in each slab's middle, and followed to the interface along any field there.", "check_against_measurements": {"summary": "The barriers were compared with published measurements on 249 pairs, whatever face was measured and with a pair's two barriers related by its measured gap, and were 0.45 eV off for electrons and 0.53 for holes (root mean square), with the largest misses on wide gaps. Their differences between two substrates under one metal beat predicting none, though for electrons only narrowly without the gaps of over 5 eV, but those between two metals on one substrate didn't: they were 0.44 eV off against 0.38, though 70% of those measured at 0.2 eV or more had the right sign. The works were compared with those of 62 pairs, mostly from liquid drops on ceramics or glass and then raised by 28% (the median by which the solid metals' calculated surface energies exceed their liquids' measured surface tensions), and were 0.76 J/m² too high on average, most of all on nitrides, SiC and diamond, and their differences were worse than predicting none (1.04 against 0.54 J/m²). The dipole is unchecked. Where two metals' barriers were calculated to differ by 0.65 eV or more, the measured difference was typically a third of that, so a ranking of metals is the calculation's, and may not hold in real contacts. The 25 electron barriers that were calculated at 0.6 eV or less, with 1.5 eV or more for holes, were 0.5 eV too low on average. About a fifth of the library was added after this comparison: most of its magnets, ordered alloys and semimetals, every crystal of over 24 atoms, and those with Pr, Nd or a noble gas. Eleven electron barriers with those metals, seven of them Cr's, were then 0.77 eV off, or 0.43 without Cr on BN, which was 2.2 eV too low. Three more were stopped unfinished.", "properties": {"electron barrier": {"bar": "missed, with an error in a change of substrate of 0.63 eV, against a bar of 0.40 and 1.31 for predicting no change", "least_change_taken_as_resolved": "0.65 eV"}, "hole barrier": {"bar": "missed, with an error in a change of substrate of 0.80 eV, against a bar of 0.40 and 1.71 for predicting no change", "least_change_taken_as_resolved": "0.8 eV"}}, "failed": {"a barrier's change between two metals on one substrate": "an error of 0.44 eV, against a bar of 0.40 and 0.38 for predicting no change", "work of separation": "an error in a change of 1.04 J/m², against a bar of 0.45 and 0.54 for predicting no change"}}, "warnings": ["Ga₂AsP is a small ordered cell, which stands for a crystal whose mixed atoms are usually disordered. Its gap and band edges may differ from a random one's by a few tenths of an eV.", "Nothing tests whether the two crystals would react, or whether this interface could be grown. Other faces, endings or oxygen contents can give very different values."], "caution": "Some of these results are doubtful; see the notes after them.", "substrate": {"formula": "Ga2AsP", "space_group": "P-4m2", "lattice_lengths_A": [3.912, 3.912, 5.561], "face": "(100)", "cells_in_the_ending": 1, "outer_planes_before_relaxing": "GaP, GaAs at 2.0 Å", "hse06_gap_eV": 1.76, "r2scan_rvv10_gap_without_spin_orbit_coupling_eV": 1.45, "spin_orbit_coupling_included": true, "bare_ionisation_energy_eV": 5.4, "bare_electron_affinity_eV": 3.64}, "film": {"formula": "Co2FeAl", "space_group": "Fm-3m", "lattice_lengths_A": [5.644, 5.644, 5.644], "face": "(110)", "cells_in_the_ending": 1, "outer_planes_before_relaxing": "Co₂FeAl, Co₂FeAl at 2.0 Å", "note": "The lattice lengths are the unstrained crystal's, and the bare levels the strained film's.", "bare_work_function_eV": 4.87}, "fit": "1 cell of Co₂FeAl(110) on 1 of Ga₂AsP(100), with [1-10] along [010], in 21.8 Å² and 48 atoms; the film is strained by −1.5% and −2.0% in the plane and +1.9% along its normal", "values": {"electron_barrier_eV": 0.69, "hole_barrier_eV": 1.07, "work_of_separation_J_per_m2": 2.54, "shortest_distance_across_A": 2.17, "interface_dipole_eV": 0.54}, "standard_errors": {}, "definitions": {"electron_barrier_eV": "The substrate's conduction edge less the Fermi level.", "hole_barrier_eV": "The Fermi level less the substrate's valence edge.", "work_of_separation_J_per_m2": "The energy to part the interface into two relaxed slabs, with the film still strained.", "shortest_distance_across_A": "The shortest distance between an atom of the substrate and one of the film.", "interface_dipole_eV": "How far joining raises the film's levels against the substrate's, from where a common vacuum level puts them."}, "search": ["the learned potential PET-MAD, with D3's dispersion, relaxed 32 placings of 2 pairs of endings, and has a work of separation of 2.38 J/m² for this one", "Ga₂AsP ends, before relaxing and in one cell of its face, in GaP, GaAs at 2.0 Å", "Co₂FeAl ends, before relaxing and in one cell of its face, in Co₂FeAl, Co₂FeAl at 2.0 Å", "Ga₂AsP's indices are on its ordered cell's axes, and its (100) is the (110) face of its parent zincblende", "the potential has no spin, and was given Ni in place of Co and Cr in place of Fe", "in the search, ferromagnetic Co₂FeAl kept its bulk's structure throughout"], "other_endings": ["in the same DFT with Ga₂AsP ending in GaAs, GaP at 2.0 Å, which ranks 0.21 J/m² behind: electron barrier 0.89 eV, hole barrier 0.87 eV, dipole +0.35 eV and work of separation 2.33 J/m² (its joined cell's furthest atom, of Ga, moved 0.35 Å)"], "bonding": "shortest distance across 2.17 Å (Co–P, the film's atom first); contacts within 1.17 times their covalent radii and 0.7 Å of both atoms' shortest: Co–P 9.2 per nm² at 2.17–2.31 Å, Fe–Ga 4.6 per nm² at 2.50 Å, Al–Ga 4.6 per nm² at 2.53 Å, Fe–P 9.2 per nm² at 2.66–2.69 Å, Co–Ga 9.2 per nm² at 2.70–2.73 Å", "structure": {"cell_A": [[3.912, 0.0, 0.0], [0.0, 5.561, 0.0], [0.0, 0.0, 48.0]], "symbols": "Ga As Ga P Ga As Ga P Ga As Ga P Ga As Ga P Ga As Ga P Ga As Ga P Co Co Fe Al Co Co Fe Al Co Co Fe Al Co Co Fe Al Co Co Fe Al Co Co Fe Al", "substrate_atoms": 24, "positions_from_the_learned_potential_A": [[1.96, 4.55, 7.78], [0.0, 0.17, 7.05], [0.01, 1.43, 9.17], [1.96, 2.78, 9.32], [1.96, 4.15, 11.27], [0.0, 0.04, 11.21], [0.0, 1.44, 13.2], [1.96, 2.78, 13.2], [1.96, 4.12, 15.15], [0.0, 0.0, 15.15], [0.0, 1.44, 17.11], [1.96, 2.78, 17.11], [1.96, 4.12, 19.06], [0.0, 0.0, 19.06], [0.0, 1.44, 21.02], [1.96, 2.78, 21.02], [1.96, 4.12, 22.98], [0.0, 0.0, 22.98], [3.91, 1.45, 24.9], [1.95, 2.78, 24.95], [1.95, 4.1, 26.91], [3.91, 5.53, 26.83], [0.08, 1.36, 28.73], [1.92, 2.87, 28.96], [3.46, 4.0, 40.95], [3.46, 1.22, 40.95], [1.5, 5.39, 40.95], [1.5, 2.61, 40.95], [1.5, 1.22, 38.92], [1.5, 4.0, 38.92], [3.46, 2.61, 38.92], [3.46, 5.39, 38.92], [3.46, 4.0, 36.89], [3.46, 1.22, 36.89], [1.5, 5.39, 36.89], [1.5, 2.61, 36.89], [1.5, 1.22, 34.85], [1.5, 4.0, 34.85], [3.46, 2.61, 34.85], [3.46, 5.39, 34.85], [3.46, 4.0, 32.82], [3.46, 1.22, 32.82], [1.5, 5.39, 32.82], [1.5, 2.61, 32.82], [1.5, 1.22, 30.79], [1.5, 4.0, 30.79], [3.46, 2.61, 30.79], [3.46, 5.39, 30.79]], "relaxed_positions_A": [[1.96, 4.55, 7.78], [0.0, 0.17, 7.05], [0.01, 1.43, 9.17], [1.96, 2.78, 9.32], [1.96, 4.15, 11.27], [0.0, 0.04, 11.21], [0.0, 1.44, 13.2], [1.96, 2.78, 13.2], [1.96, 4.12, 15.15], [0.0, 0.0, 15.15], [0.0, 1.44, 17.11], [1.96, 2.78, 17.11], [1.96, 4.12, 19.06], [0.0, 0.0, 19.06], [0.0, 1.44, 21.02], [1.96, 2.78, 21.02], [1.96, 4.12, 22.98], [0.0, 0.0, 22.98], [3.9, 1.45, 24.92], [1.95, 2.79, 24.94], [1.95, 4.12, 26.91], [3.9, 5.56, 26.87], [-0.01, 1.41, 28.79], [1.94, 3.02, 29.02], [3.87, 4.19, 40.92], [3.87, 1.41, 40.92], [1.91, 5.58, 40.92], [1.91, 2.8, 40.92], [1.91, 1.41, 38.89], [1.91, 4.19, 38.89], [3.87, 2.8, 38.89], [3.87, 5.58, 38.89], [3.87, 4.19, 36.86], [3.87, 1.41, 36.86], [1.91, 5.58, 36.86], [1.91, 2.8, 36.86], [1.92, 1.41, 34.83], [1.92, 4.19, 34.83], [3.87, 2.8, 34.85], [3.87, 5.58, 34.85], [3.88, 4.17, 32.84], [3.88, 1.4, 32.8], [1.92, 5.59, 32.82], [1.92, 2.77, 32.83], [1.93, 1.41, 30.67], [1.92, 4.16, 30.86], [3.88, 2.85, 30.84], [3.88, 5.51, 30.86]], "largest_force_eV_per_A": 0.052}, "notes_on_the_results": {"known_limit": "Under Ga₂AsP(100), the ordered cell's planes have unlike shares of its two mixed elements, where a random alloy's are alike. So the bare levels and the values there belong to that ordering and ending, and needn't be the alloy's. Against measurements of liquid metals on crystals with a gap, this method's works of separation did worse than predicting no change. They are those of ideal, clean faces, and can be many times the measured ones, above all on diamond, SiC and nitrides."}, "run_times": ["structure search with the learned potential PET-MAD and D3 (48 atoms): 137 s on 16 vCPUs (AMD EPYC).", "r²SCAN+rVV10 potentials and edges of a bulk crystal in our DFT code (4 atoms): 7 s on 16 vCPUs (Intel Xeon).", "HSE06 band edges of a bulk crystal in our DFT code (4 atoms): 6 s on 16 vCPUs (AMD EPYC).", "r²SCAN+rVV10 relaxation of a slab in our DFT code, 5 runs (24 to 48 atoms): 38 to 930 s each on 16 vCPUs (AMD EPYC, Intel Xeon).", "r²SCAN+rVV10 single point of a slab in our DFT code, 5 runs (24 to 48 atoms): 27 to 251 s each on 16 vCPUs (AMD EPYC, Intel Xeon)."]}